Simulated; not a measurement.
{"title": "On bare rutile SnO₂(110), one Sn atom takes 2 HCOO", "sort": "removal by an acid", "series": [{"series": "On oxides, a metal atom takes 2 HCOO", "what_changes": "the surface", "here": "bare rutile SnO₂(110)"}, {"series": "On the (110) face of a rutile dioxide, a metal atom takes 2 HCOO", "what_changes": "the compound", "here": "SnO₂"}, {"series": "On bare rutile SnO₂(110), one Sn atom takes 2 of an anionic ligand", "what_changes": "the ligand", "here": "HCOO"}, {"series": "On bare rutile SnO₂(110), one Sn atom takes one HCOO after another", "what_changes": "their number", "here": 2}], "method": "The structures were to be converged with r²SCAN+rVV10 on a slab, in the DFT code, after any search for them with a learned potential.", "no_result": "DFT gave no minimum for the Sn atom with 2 HCOO on it. As it relaxed the proposed forms, a ligand was no longer bonded to the reacting atom.", "run_times": ["r²SCAN+rVV10 relaxation, with the learned potential PET-MAD choosing the steps, 4 runs (144 to 154 atoms): 54 to 163 s each on 16 vCPUs (AMD EPYC).", "r²SCAN+rVV10 single point, with a search for lower electronic states, 4 runs (144 to 154 atoms): 75 to 166 s each on 16 vCPUs (AMD EPYC, Intel Xeon).", "search for low forms with the learned potential PET-MAD and D3(BJ), 6 runs (147 to 154 atoms): 958 to 3,445 s each on 16 vCPUs (AMD EPYC, Intel Xeon).", "search for low forms with the learned potential PET-MAD and D3(BJ) (144 atoms): 1,638 s on 32 vCPUs (Intel Xeon).", "rev-vdW-DF2 single point, with a search for lower electronic states, 2 runs (144 to 149 atoms): 55 to 80 s each on 16 vCPUs (AMD EPYC).", "RPBE single point, with a search for lower electronic states, 2 runs (144 to 149 atoms): 48 to 53 s each on 16 vCPUs (AMD EPYC).", "HSE06-D3(BJ) single point, with a search for lower electronic states, 2 runs (144 to 149 atoms): 14 to 18 s each on one H200.", "ωB97M-V single point, with a search for lower electronic states, 2 runs (144 to 149 atoms): 31 to 41 s each on one H200.", "search for a molecule's low forms with the learned potential OrbMol-v2 (5 atoms): 11 s on 8 vCPUs (AMD EPYC).", "r²SCAN+rVV10 relaxation of a molecule in the DFT code, with the learned potential OrbMol-v2 choosing the steps (5 atoms): 16 s on 16 vCPUs (AMD EPYC).", "r²SCAN+rVV10 single point of a molecule in the DFT code, with a search for lower electronic states (5 atoms): 40 s on 8 vCPUs (AMD EPYC).", "rev-vdW-DF2 single point of a molecule in the DFT code, with a search for lower electronic states (5 atoms): 21 s on 8 vCPUs (AMD EPYC).", "RPBE single point of a molecule in the DFT code, with a search for lower electronic states (5 atoms): 13 s on 8 vCPUs (AMD EPYC).", "HSE06-D3(BJ) single point of a molecule in the DFT code, with a search for lower electronic states (5 atoms): 28 s on 8 vCPUs (AMD EPYC).", "ωB97M-V single point of a molecule in the DFT code, with a search for lower electronic states (5 atoms): 72 s on 8 vCPUs (AMD EPYC)."]}